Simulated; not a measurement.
{"material": "amorphous Ga₉Si₆Te₅₇.₈Se₂₇.₂", "family": "chalcogenide glasses", "design": {"Ge": 0, "As": 0, "Sb": 0, "Si": 6, "Ga": 9, "chalcogens": {"Te": 68, "Se": 32}}, "nominal_atomic_percent": {"Ga": 9, "Si": 6, "Te": 57.8, "Se": 27.2}, "method": "One small cell of this glass, which a learned potential quenched from the melt. r²SCAN-D3 in the DFT code relaxed the atoms without spin, in a cell whose volume the potential had set, and HSE06 was run on the result. A gap lies between a cell's highest filled and lowest empty levels at Γ. The gap without tail states leaves about four orbitals per hundred atoms out of each band. The formation energy is from the elements' crystals, with no correction. The quench is many orders of magnitude faster than any real melt's, and the glass has no hydrogen or pores, so a deposited film may be denser or lighter. This composition may crystallise or unmix when it is really melted. In tests r²SCAN-D3 lowered the potential's resting cells by 20 to 75 meV/atom, so the potential's structures are approximate.", "check_against_measurements": "None of these values has been checked against measurements.", "atoms_in_the_cell": {"Ga": 6, "Se": 22, "Si": 5, "Te": 46}, "shows_crystalline_order": false, "formation_energy_ev_per_atom": -0.087, "r2scan_gap_ev": 0.44, "r2scan_gap_without_tail_states_ev": 1.054, "hse06_gap_ev": 0.655, "hse06_gap_without_tail_states_ev": 1.453, "relaxation": {"converged": true, "steps": 26, "energy_change_ev": -3.225, "largest_force_left_ev_per_angstrom": 0.033}, "structure_from_the_learned_potential": {"cubic_cell_side_angstrom": 13.889, "positions_angstrom": {"Ga": [[6.791, 5.927, 12.065], [5.04, 7.127, 9.255], [7.677, 10.528, 3.278], [1.174, 10.952, 8.387], [0.797, 8.214, 6.932], [1.105, 11.474, 5.31]], "Se": [[3.001, 2.766, 5.6], [5.584, 11.12, 11.866], [2.577, 9.89, 6.507], [5.543, 7.442, 6.925], [10.47, 13.23, 7.876], [8.935, 10.645, 10.238], [12.301, 11.702, 10.744], [2.441, 12.02, 10.119], [4.864, 4.251, 5.185], [4.171, 6.44, 1.917], [5.659, 10.967, 8.345], [13.652, 9.103, 8.891], [3.306, 8.542, 10.205], [7.337, 3.616, 11.626], [7.085, 7.597, 10.413], [9.551, 11.704, 4.282], [7.566, 11.021, 0.903], [9.427, 0.251, 11.389], [2.46, 12.825, 3.882], [0.023, 12.566, 7.081], [13.101, 7.984, 5.131], [5.983, 3.066, 1.182]], "Si": [[4.211, 10.611, 10.101], [6.91, 11.718, 10.102], [5.475, 3.235, 12.858], [3.951, 6.223, 5.904], [10.283, 12.5, 10.05]], "Te": [[5.479, 11.299, 4.432], [3.745, 1.203, 7.484], [5.974, 0.032, 3.831], [7.749, 7.932, 3.599], [11.211, 9.218, 1.067], [0.932, 4.825, 3.254], [12.459, 3.165, 11.408], [3.283, 10.338, 0.826], [7.266, 0.338, 9.989], [9.623, 1.71, 5.049], [11.305, 1.789, 8.444], [8.17, 6.788, 0.213], [9.558, 10.562, 6.537], [4.024, 4.763, 9.812], [10.022, 11.649, 0.582], [1.158, 8.531, 0.845], [0.245, 12.187, 0.378], [10.584, 4.933, 2.551], [3.663, 0.075, 0.453], [10.504, 5.829, 12.886], [13.642, 5.44, 10.414], [9.289, 7.782, 5.841], [12.585, 13.419, 2.301], [9.197, 0.854, 2.359], [0.462, 8.718, 12.071], [10.074, 2.9, 0.723], [3.553, 2.468, 1.833], [9.052, 4.618, 5.567], [5.399, 8.482, 0.914], [0.323, 5.351, 0.621], [3.24, 7.733, 3.962], [12.16, 5.563, 8.082], [13.212, 10.175, 3.882], [1.575, 1.694, 9.137], [0.254, 2.662, 13.591], [7.102, 0.904, 6.166], [9.711, 6.214, 9.271], [1.842, 5.837, 7.24], [13.205, 13.695, 12.146], [4.13, 5.446, 12.562], [4.041, 1.328, 11.919], [13.676, 2.234, 7.065], [12.487, 3.474, 4.023], [8.104, 4.256, 8.122], [0.755, 0.837, 3.653], [11.48, 8.483, 12.241]]}}, "structure_relaxed_by_dft": {"cubic_cell_side_angstrom": 13.889, "positions_angstrom": {"Ga": [[6.849, 6.006, 12.121], [4.996, 7.244, 9.275], [7.593, 10.464, 3.511], [0.949, 11.006, 8.433], [0.818, 8.191, 6.972], [1.175, 11.468, 5.207]], "Se": [[3.225, 2.901, 5.221], [5.325, 11.15, 12.039], [2.469, 10.017, 6.661], [5.596, 7.639, 7.01], [10.091, 13.08, 8.23], [8.893, 10.735, 10.678], [12.412, 11.793, 10.864], [2.252, 12.193, 10.061], [4.971, 4.492, 5.113], [4.124, 6.708, 2.011], [5.741, 11.444, 8.614], [13.454, 9.08, 8.823], [3.263, 8.748, 10.068], [7.446, 3.745, 11.396], [7.068, 7.625, 10.412], [9.57, 11.143, 4.743], [7.661, 11.279, 1.235], [9.807, 0.34, 11.835], [2.444, 12.893, 3.783], [13.473, 12.376, 6.853], [13.41, 7.778, 4.995], [5.918, 2.808, 0.818]], "Si": [[4.086, 10.828, 10.108], [6.908, 11.889, 10.542], [5.544, 3.208, 12.486], [4.035, 6.481, 5.883], [10.311, 12.539, 10.434]], "Te": [[5.397, 11.349, 4.576], [3.431, 1.312, 7.23], [5.885, 0.123, 4.156], [7.294, 7.842, 3.606], [11.114, 9.071, 1.174], [1.443, 4.756, 2.965], [12.62, 2.995, 11.344], [3.007, 10.265, 0.813], [7.36, 0.465, 10.937], [9.889, 1.33, 4.954], [10.895, 1.652, 8.251], [8.336, 6.561, 0.306], [9.368, 9.554, 6.721], [3.411, 5.215, 9.827], [10.147, 11.601, 0.882], [0.809, 8.701, 0.981], [13.77, 12.24, 0.688], [11.249, 4.992, 2.439], [3.896, 13.72, 13.624], [10.587, 5.694, 12.849], [13.34, 5.424, 10.174], [9.716, 7.504, 4.881], [12.437, 13.34, 2.829], [8.67, 1.471, 2.391], [0.295, 8.525, 12.077], [10.756, 2.634, 1.052], [3.488, 2.039, 1.346], [9.394, 4.502, 5.381], [5.277, 8.567, 0.726], [0.611, 5.206, 0.479], [3.425, 8.133, 4.039], [11.863, 5.076, 7.858], [13.115, 10.143, 4.075], [1.503, 2.209, 8.988], [0.993, 2.756, 12.999], [7.384, 0.995, 6.23], [9.505, 6.233, 8.995], [1.933, 5.783, 7.095], [13.298, 13.773, 12.327], [4.26, 5.393, 12.572], [4.143, 1.358, 11.331], [13.49, 1.41, 7.138], [12.922, 4.014, 4.346], [7.944, 4.328, 7.759], [0.789, 0.942, 3.593], [11.394, 8.394, 12.339]]}}, "run_times": ["a learned potential's quench at 0.5 K/ps in LAMMPS, 4 melts to a run, 4 runs (400 to 401 atoms): 4,727 to 5,988 s each on 4 vCPUs (AMD EPYC, Intel Xeon).", "a learned potential's quench of 6 small cells in LAMMPS (82 atoms): 277 s on 4 vCPUs (AMD EPYC).", "r²SCAN-D3 relaxation, 6 runs (79 to 82 atoms): 312 to 990 s each on 16 vCPUs (AMD EPYC, Intel Xeon).", "r²SCAN-D3 single point, 6 runs (79 to 82 atoms): 10 to 57 s each on 16 vCPUs (AMD EPYC, Intel Xeon).", "HSE06 single point, 6 runs (79 to 82 atoms): 27 to 80 s each on 16 vCPUs (AMD EPYC, Intel Xeon)."]}